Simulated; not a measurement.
{"material": "Cmcm TiSi₂(010) on F-43m InP(110)", "family": "metals on semiconductors and insulators", "design": {"substrate": "InP", "film": "TiSi2 Cmcm", "fit": 1}, "method": "One abrupt interface between two stoichiometric slabs in vacuum, at 0 K, with the film strained to the substrate. Indices are on the axes of each space group's standard setting. Each crystal was relaxed beforehand in r²SCAN+rVV10 in VASP. The learned potential PET-MAD ranked its faces and endings, and with D3 chose the arrangement, and but for magnetic metals and some other magnets set the film's thinning and inner displacements and each slab's far face, which DFT holds as they are. r²SCAN+rVV10 in our DFT code (PAW, 480 eV, dipole correction) relaxed up to 6 Å on each side of the interface, and the same atoms of each slab alone, for up to three pairs of endings. The values are those of the pair with the highest work of separation less the cost of its two cuts, which is the potential's less what the bare slabs gain in DFT. Band edges are those of the unstrained bulk crystals in HSE06, plus any spin–orbit shift from r²SCAN in VASP, lined up by the atoms' potentials in each slab's middle, and followed to the interface along any field there.", "check_against_measurements": {"summary": "The barriers were compared with published measurements on 249 pairs, whatever face was measured and with a pair's two barriers related by its measured gap, and were 0.45 eV off for electrons and 0.53 for holes (root mean square), with the largest misses on wide gaps. Their differences between two substrates under one metal beat predicting none, though for electrons only narrowly without the gaps of over 5 eV, but those between two metals on one substrate didn't: they were 0.44 eV off against 0.38, though 70% of those measured at 0.2 eV or more had the right sign. The works were compared with those of 62 pairs, mostly from liquid drops on ceramics or glass and then raised by 28% (the median by which the solid metals' calculated surface energies exceed their liquids' measured surface tensions), and were 0.76 J/m² too high on average, most of all on nitrides, SiC and diamond, and their differences were worse than predicting none (1.04 against 0.54 J/m²). The dipole is unchecked. Where two metals' barriers were calculated to differ by 0.65 eV or more, the measured difference was typically a third of that, so a ranking of metals is the calculation's, and may not hold in real contacts. The 25 electron barriers that were calculated at 0.6 eV or less, with 1.5 eV or more for holes, were 0.5 eV too low on average. About a fifth of the library was added after this comparison: most of its magnets, ordered alloys and semimetals, every crystal of over 24 atoms, and those with Pr, Nd or a noble gas. Eleven electron barriers with those metals, seven of them Cr's, were then 0.77 eV off, or 0.43 without Cr on BN, which was 2.2 eV too low. Three more were stopped unfinished.", "properties": {"electron barrier": {"bar": "missed, with an error in a change of substrate of 0.63 eV, against a bar of 0.40 and 1.31 for predicting no change", "least_change_taken_as_resolved": "0.65 eV"}, "hole barrier": {"bar": "missed, with an error in a change of substrate of 0.80 eV, against a bar of 0.40 and 1.71 for predicting no change", "least_change_taken_as_resolved": "0.8 eV"}}, "failed": {"a barrier's change between two metals on one substrate": "an error of 0.44 eV, against a bar of 0.40 and 0.38 for predicting no change", "work of separation": "an error in a change of 1.04 J/m², against a bar of 0.45 and 0.54 for predicting no change"}}, "known_limit": "Against measurements of liquid metals on crystals with a gap, this method's works of separation did worse than predicting no change. They are those of ideal, clean faces, and can be many times the measured ones, above all on diamond, SiC and nitrides. Our DFT code often warns that a k-mesh, which is shifted off Γ, lacks the crystal's symmetry. For 107 bulk crystals with that warning, the HSE06 gaps were within 0.1 eV of VASP's. Its effect on the slabs is untested.", "warnings": ["Nothing tests how far the two crystals would react in time, or whether this interface could be grown. Other faces, endings or oxygen contents can give very different values."], "caution": "Some of these results are doubtful; see the notes after them.", "substrate": {"formula": "InP", "space_group": "F-43m", "lattice_lengths_A": [5.886, 5.886, 5.886], "face": "(110)", "cells_in_the_ending": 1, "outer_planes_before_relaxing": "InP, InP at 2.1 Å", "on_the_relaxed_bare_face": "each element's outermost atom lies at a depth of 0.0 Å for P and 0.7 Å for In", "hse06_gap_eV": 1.38, "r2scan_rvv10_gap_without_spin_orbit_coupling_eV": 1.06, "spin_orbit_coupling_included": true, "bare_ionisation_energy_eV": 5.61, "bare_electron_affinity_eV": 4.23}, "film": {"formula": "TiSi2", "space_group": "Cmcm", "lattice_lengths_A": [3.522, 13.501, 3.563], "face": "(010)", "cells_in_the_ending": 1, "outer_planes_before_relaxing": "Ti, Si at 0.6 Å, Si at 2.2 Å, Ti at 2.8 Å", "on_the_relaxed_bare_face": "each element's outermost atom lies at a depth of 0.0 Å for Si and 0.7 Å for Ti", "note": "The lattice lengths are the unstrained crystal's, and the bare levels the strained film's.", "bare_work_function_eV": 4.01}, "fit": "6 cells of TiSi₂(010) on 3 of InP(110), with [001] along [1-1-2], in 73.5 Å² and 138 atoms; the film is strained by +1.1% and −3.5% in the plane and +1.1% along its normal", "values": {"electron_barrier_eV": 0.45, "hole_barrier_eV": 0.94, "work_of_separation_J_per_m2": 1.79, "shortest_distance_across_A": 2.4, "interface_dipole_eV": -0.66}, "standard_errors": {}, "definitions": {"electron_barrier_eV": "The substrate's conduction edge less the Fermi level.", "hole_barrier_eV": "The Fermi level less the substrate's valence edge.", "work_of_separation_J_per_m2": "The energy to part the interface into two relaxed slabs, with the film still strained.", "shortest_distance_across_A": "The shortest distance between an atom of the substrate and one of the film.", "interface_dipole_eV": "How far joining raises the film's levels against the substrate's, from where a common vacuum level puts them."}, "search": ["the learned potential PET-MAD, with D3's dispersion, relaxed 30 placings of 3 pairs of endings, and has a work of separation of 1.84 J/m² for this one", "InP ends, before relaxing and in one cell of its face, in InP, InP at 2.1 Å", "TiSi₂ ends, before relaxing and in one cell of its face, in Ti, Si at 0.6 Å, Si at 2.2 Å, Ti at 2.8 Å"], "other_endings": ["in the same DFT with TiSi₂ ending in Si, Ti at 0.6 Å, Si₂ at 2.6 Å, which ranks 0.36 J/m² behind: electron barrier 0.11 eV, hole barrier 1.27 eV, dipole −0.10 eV and work of separation 1.23 J/m², with a bare work function of 4.24 eV for TiSi₂ and Si–P nearest across (its joined cell's furthest atom, of P, moved 1.29 Å; less sure, for charge in r²SCAN's own bands and a rearranged joined cell)", "in the same DFT with TiSi₂ ending in Si₂, Ti at 2.0 Å, Si at 2.6 Å, which ranks 0.67 J/m² behind: electron barrier 0.19 eV, hole barrier 1.19 eV, dipole +0.86 eV and work of separation 1.15 J/m², with a bare work function of 5.28 eV for TiSi₂ and Si–P nearest across (its joined cell's furthest atom, of In, moved 0.47 Å)"], "bonding": "shortest distance across 2.40 Å (Ti–P, the film's atom first); contacts within 1.17 times their covalent radii and 0.7 Å of both atoms' shortest: Ti–P 8.2 per nm² at 2.40–2.66 Å, Si–In 2.7 per nm² at 2.82–2.84 Å, Ti–In 8.2 per nm² at 2.83–3.31 Å", "structure": {"cell_A": [[4.162, 5.886, 0.0], [-8.324, 5.886, 0.0], [0.0, 0.0, 48.0]], "symbols": "In P In P In P In P In P In P In P In P In P In P In P In P In P In P In P In P In P In P In P In P In P In P In P In P In P In P In P In P In P In P In P In P In P Si Si Ti Si Si Ti Si Si Ti Si Si Ti Si Si Ti Si Si Ti Si Si Ti Si Si Ti Si Si Ti Si Si Ti Si Si Ti Si Si Ti Si Si Ti Si Si Ti Si Si Ti Si Si Ti Si Si Ti Si Si Ti Si Si Ti Si Si Ti Si Si Ti Si Si Ti Si Si Ti Si Si Ti", "substrate_atoms": 66, "positions_from_the_learned_potential_A": [[-4.16, 5.47, 7.27], [-2.08, 10.12, 6.61], [-2.08, 8.82, 8.83], [-4.16, 7.35, 8.93], [-4.16, 5.87, 11.03], [-2.08, 10.27, 10.97], [-2.08, 8.83, 13.07], [-4.16, 7.36, 13.07], [-4.16, 5.89, 15.16], [-2.08, 10.3, 15.16], [-2.08, 8.83, 17.24], [-4.16, 7.36, 17.24], [-4.16, 5.89, 19.32], [-2.08, 10.3, 19.32], [-2.08, 8.83, 21.4], [-4.16, 7.36, 21.4], [-4.18, 5.8, 23.39], [-2.13, 10.27, 23.5], [-2.16, 8.77, 25.59], [-4.18, 7.24, 25.44], [-4.49, 5.97, 27.6], [-1.97, 9.86, 27.85], [-4.16, 11.35, 7.27], [2.08, 4.23, 6.61], [-6.24, 8.82, 8.83], [0.0, 1.47, 8.93], [-4.16, 11.75, 11.03], [2.08, 4.38, 10.97], [2.08, 2.94, 13.07], [0.0, 1.47, 13.07], [0.0, 0.0, 15.16], [2.08, 4.41, 15.16], [2.08, 2.94, 17.24], [0.0, 1.47, 17.24], [0.0, 0.0, 19.32], [2.08, 4.41, 19.32], [2.08, 2.94, 21.4], [0.0, 1.47, 21.4], [4.13, 5.87, 23.45], [2.06, 4.38, 23.55], [-6.24, 8.7, 25.57], [-0.08, 1.46, 25.53], [3.5, 6.06, 27.63], [2.12, 3.14, 28.15], [-0.0, 5.47, 7.27], [-2.08, 4.23, 6.61], [-2.08, 2.93, 8.83], [0.0, 7.35, 8.93], [0.0, 5.87, 11.03], [-2.08, 4.38, 10.97], [-2.08, 2.94, 13.07], [-0.0, 7.36, 13.07], [0.0, 5.89, 15.16], [-2.08, 4.41, 15.16], [-2.08, 2.94, 17.24], [-0.0, 7.36, 17.24], [0.0, 5.89, 19.32], [-2.08, 4.41, 19.32], [-2.08, 2.94, 21.4], [-0.0, 7.36, 21.4], [0.03, 5.92, 23.48], [-2.04, 4.45, 23.47], [-2.04, 3.15, 25.66], [0.06, 7.53, 25.45], [0.29, 6.32, 27.65], [-1.64, 4.59, 27.78], [-4.61, 8.99, 41.39], [3.37, 5.55, 41.36], [2.32, 4.08, 39.34], [-3.58, 10.46, 38.79], [0.93, 5.06, 37.2], [3.36, 5.56, 36.55], [2.32, 4.09, 34.6], [-3.57, 10.46, 34.55], [-4.62, 8.99, 32.6], [3.38, 5.56, 31.95], [2.32, 4.09, 30.41], [1.95, 6.52, 29.92], [-6.69, 6.04, 41.39], [1.29, 2.61, 41.36], [0.24, 1.14, 39.34], [-5.66, 7.52, 38.79], [-1.15, 2.12, 37.2], [1.28, 2.61, 36.55], [0.24, 1.14, 34.6], [-5.66, 7.52, 34.55], [-6.7, 6.04, 32.6], [1.26, 2.61, 31.91], [0.23, 1.13, 30.29], [-0.08, 3.63, 29.66], [0.94, 5.06, 41.39], [0.59, 7.51, 41.36], [-0.45, 6.04, 39.34], [1.97, 6.53, 38.79], [-1.84, 7.03, 37.2], [0.59, 7.52, 36.55], [-0.45, 6.05, 34.6], [1.97, 6.54, 34.55], [0.92, 5.06, 32.61], [0.58, 7.55, 31.94], [-0.47, 6.09, 30.4], [-0.83, 8.55, 29.77], [-1.14, 2.12, 41.39], [-1.49, 4.57, 41.36], [-2.53, 3.1, 39.34], [-0.11, 3.59, 38.79], [-3.92, 4.08, 37.2], [-1.49, 4.57, 36.55], [-2.53, 3.1, 34.6], [-0.11, 3.59, 34.55], [-1.14, 2.12, 32.6], [-1.5, 4.54, 31.87], [-2.54, 3.07, 30.24], [-2.85, 5.51, 29.86], [-1.84, 7.03, 41.39], [-2.18, 9.48, 41.36], [-3.23, 8.0, 39.34], [-0.8, 8.5, 38.79], [-4.62, 8.99, 37.2], [-2.19, 9.48, 36.55], [-3.23, 8.01, 34.6], [-0.8, 8.5, 34.55], [-1.84, 7.02, 32.61], [-2.19, 9.47, 31.89], [-3.21, 7.95, 30.32], [-3.58, 10.4, 29.75], [-3.92, 4.08, 41.39], [-4.26, 6.53, 41.36], [-5.31, 5.06, 39.34], [-2.88, 5.55, 38.79], [-6.7, 6.05, 37.2], [-4.27, 6.54, 36.55], [-5.31, 5.07, 34.6], [-2.88, 5.55, 34.55], [-3.93, 4.08, 32.61], [-4.25, 6.53, 31.97], [-5.3, 5.07, 30.39], [-5.65, 7.52, 29.89]], "relaxed_positions_A": [[-4.16, 5.47, 7.27], [-2.08, 10.12, 6.61], [-2.08, 8.82, 8.83], [-4.16, 7.35, 8.93], [-4.16, 5.87, 11.03], [-2.08, 10.27, 10.97], [-2.08, 8.83, 13.07], [-4.16, 7.36, 13.07], [-4.16, 5.89, 15.16], [-2.08, 10.3, 15.16], [-2.08, 8.83, 17.24], [-4.16, 7.36, 17.24], [-4.16, 5.89, 19.32], [-2.08, 10.3, 19.32], [-2.08, 8.83, 21.4], [-4.16, 7.36, 21.4], [-4.2, 5.8, 23.39], [-2.13, 10.23, 23.53], [-2.17, 8.72, 25.63], [-4.2, 7.21, 25.46], [-4.47, 5.89, 27.61], [-2.04, 9.85, 27.91], [-4.16, 11.35, 7.27], [2.08, 4.23, 6.61], [-6.24, 8.82, 8.83], [0.0, 1.47, 8.93], [-4.16, 11.75, 11.03], [2.08, 4.38, 10.97], [2.08, 2.94, 13.07], [0.0, 1.47, 13.07], [0.0, 0.0, 15.16], [2.08, 4.41, 15.16], [2.08, 2.94, 17.24], [0.0, 1.47, 17.24], [0.0, 0.0, 19.32], [2.08, 4.41, 19.32], [2.08, 2.94, 21.4], [0.0, 1.47, 21.4], [4.13, 5.81, 23.41], [2.04, 4.38, 23.52], [-6.26, 8.67, 25.5], [-0.13, 1.5, 25.38], [3.9, 6.6, 27.78], [1.66, 2.76, 28.05], [-0.0, 5.47, 7.27], [-2.08, 4.23, 6.61], [-2.08, 2.93, 8.83], [0.0, 7.35, 8.93], [0.0, 5.87, 11.03], [-2.08, 4.38, 10.97], [-2.08, 2.94, 13.07], [0.0, 7.36, 13.07], [0.0, 5.89, 15.16], [-2.08, 4.41, 15.16], [-2.08, 2.94, 17.24], [0.0, 7.36, 17.24], [0.0, 5.89, 19.32], [-2.08, 4.41, 19.32], [-2.08, 2.94, 21.4], [0.0, 7.36, 21.4], [0.02, 5.94, 23.49], [-2.06, 4.46, 23.45], [-2.08, 3.16, 25.63], [0.06, 7.49, 25.5], [0.28, 6.26, 27.71], [-1.74, 4.6, 27.79], [-4.59, 9.01, 41.49], [3.39, 5.57, 41.46], [2.35, 4.1, 39.44], [-3.55, 10.48, 38.88], [0.96, 5.08, 37.3], [3.39, 5.57, 36.65], [2.34, 4.11, 34.69], [-3.55, 10.48, 34.64], [-4.59, 9.0, 32.67], [3.38, 5.54, 31.99], [2.35, 4.08, 30.24], [2.0, 6.52, 29.97], [-6.67, 6.06, 41.49], [1.31, 2.63, 41.46], [0.26, 1.16, 39.44], [-5.63, 7.53, 38.88], [-1.12, 2.14, 37.3], [1.3, 2.63, 36.65], [0.26, 1.16, 34.69], [-5.64, 7.54, 34.63], [-6.67, 6.08, 32.68], [1.32, 2.68, 31.96], [0.25, 1.17, 30.51], [-0.11, 3.64, 29.66], [0.96, 5.08, 41.49], [0.62, 7.53, 41.46], [-0.43, 6.06, 39.44], [2.0, 6.55, 38.88], [-1.82, 7.05, 37.3], [0.61, 7.54, 36.65], [-0.43, 6.06, 34.69], [2.0, 6.55, 34.64], [0.94, 5.09, 32.67], [0.61, 7.57, 31.98], [-0.44, 6.1, 30.45], [-0.8, 8.56, 29.83], [-1.12, 2.14, 41.49], [-1.46, 4.59, 41.46], [-2.51, 3.12, 39.44], [-0.08, 3.61, 38.88], [-3.9, 4.1, 37.3], [-1.47, 4.59, 36.65], [-2.51, 3.12, 34.69], [-0.08, 3.61, 34.64], [-1.11, 2.14, 32.67], [-1.48, 4.55, 31.93], [-2.52, 3.09, 30.27], [-2.83, 5.56, 29.89], [-1.82, 7.04, 41.49], [-2.16, 9.5, 41.46], [-3.2, 8.02, 39.44], [-0.78, 8.52, 38.88], [-4.59, 9.01, 37.3], [-2.16, 9.5, 36.65], [-3.2, 8.03, 34.69], [-0.78, 8.52, 34.64], [-1.81, 7.04, 32.67], [-2.16, 9.49, 31.98], [-3.21, 8.01, 30.41], [-3.51, 10.5, 29.86], [-3.9, 4.1, 41.49], [-4.24, 6.55, 41.46], [-5.28, 5.08, 39.44], [-2.86, 5.57, 38.88], [-6.67, 6.06, 37.3], [-4.25, 6.55, 36.65], [-5.28, 5.09, 34.69], [-2.85, 5.57, 34.63], [-3.9, 4.1, 32.68], [-4.23, 6.56, 32.02], [-5.24, 5.08, 30.47], [-5.65, 7.5, 29.9]], "largest_force_eV_per_A": 0.058}, "notes_on_the_results": {"warnings": ["The joined cell has rearranged, moving an atom of P in InP by 1.7 Å, and another search could end elsewhere.", "Alone, the slab of TiSi₂ has rearranged, moving an atom of Si by 1.3 Å. Its bare levels are that slab's, and the work is measured against it."]}, "run_times": ["structure search with the learned potential PET-MAD and D3 (138 atoms): 244 s on 16 vCPUs (AMD EPYC).", "r²SCAN+rVV10 potentials and edges of a bulk crystal in our DFT code (2 atoms): 13 s on 16 vCPUs (Intel Xeon).", "HSE06 band edges of a bulk crystal in our DFT code (2 atoms): 19 s on 16 vCPUs (Intel Xeon).", "r²SCAN+rVV10 relaxation of a slab in our DFT code, 7 runs (66 to 138 atoms): 44 to 430 s each on 16 vCPUs (AMD EPYC, Intel Xeon).", "r²SCAN+rVV10 single point of a slab in our DFT code, 3 runs (138 atoms): 260 to 688 s each on 60 vCPUs (Intel Xeon).", "r²SCAN+rVV10 single point of a slab in our DFT code, 4 runs (66 to 72 atoms): 71 to 128 s each on 16 vCPUs (AMD EPYC, Intel Xeon)."]}